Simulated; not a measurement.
{"material": "F-43m BN(110) on P6₃mc InN(10-10)", "family": "junctions of semiconductors and insulators", "design": {"substrate": "InN", "film": "BN F-43m", "fit": 1}, "method": "One abrupt interface between two stoichiometric slabs in vacuum, at 0 K, with the film strained to the substrate. Indices are on the axes of each space group's standard setting. Each crystal was relaxed beforehand in r²SCAN+rVV10 in VASP. The learned potential PET-MAD ranked its faces and endings, and with D3 chose the arrangement, and but for magnetic metals and some other magnets set the film's thinning and inner displacements and each slab's far face, which DFT holds as they are. r²SCAN+rVV10 in our DFT code (PAW, 480 eV, dipole correction) relaxed up to 6 Å on each side of the interface, and the same atoms of each slab alone, for up to three pairs of endings. The values are those of the pair with the highest work of separation less the cost of its two cuts, which is the potential's less what the bare slabs gain in DFT. Band edges are those of the unstrained bulk crystals in HSE06, plus any spin–orbit shift from r²SCAN in VASP, lined up by the atoms' potentials in each slab's middle, and followed to the interface along any field there.", "check_against_measurements": {"summary": "The valence offsets were compared with published measurements on 103 pairs, whatever face was measured, and the conduction offsets on 40, many of them derived from measured gaps. They were 0.91 and 0.93 eV off (root mean square). Half of the valence offsets were within 0.38 eV, but 19 missed by over 1 eV, and the worst by 3.9 eV. Sorted afterwards, those with a face that is said to be made neutral by a partly filled plane, or with a warning of a field, did no better than predicting no change, and those with a gap of over 6 eV were about 1.2 eV off. The work and the dipole are unchecked. About a fifth of the library was added after this comparison: most of its magnets, ordered alloys and semimetals, every crystal of over 24 atoms, and those with Pr, Nd or a noble gas.", "properties": {"valence offset": {"bar": "missed, with a mean error in a change of 0.92 eV, against a bar of 0.35 and 1.76 for predicting no change", "least_change_taken_as_resolved": "0.95 eV"}, "conduction offset": {"bar": "missed, with a mean error in a change of 0.70 eV, against a bar of 0.35 and 1.42 for predicting no change", "least_change_taken_as_resolved": "0.95 eV"}}}, "known_limit": "Our DFT code often warns that a k-mesh, which is shifted off Γ, lacks the crystal's symmetry. For 107 bulk crystals with that warning, the HSE06 gaps were within 0.1 eV of VASP's. Its effect on the slabs is untested.", "warnings": ["Nothing tests how far the two crystals would react in time, or whether this interface could be grown. Other faces, endings or oxygen contents can give very different values."], "caution": "Some of these results are doubtful; see the notes after them.", "substrate": {"formula": "InN", "space_group": "P6_3mc", "lattice_lengths_A": [3.54, 3.54, 5.723], "face": "(10-10)", "cells_in_the_ending": 1, "outer_planes_before_relaxing": "InN, InN at 1.0 Å", "on_the_relaxed_bare_face": "each element's outermost atom lies at a depth of 0.0 Å for N and 0.3 Å for In", "hse06_gap_eV": 0.68, "r2scan_rvv10_gap_without_spin_orbit_coupling_eV": 0.04, "spin_orbit_coupling_included": true, "bare_ionisation_energy_eV": 5.9, "bare_electron_affinity_eV": 5.21}, "film": {"formula": "BN", "space_group": "F-43m", "lattice_lengths_A": [3.611, 3.611, 3.611], "face": "(110)", "cells_in_the_ending": 1, "outer_planes_before_relaxing": "BN, BN at 1.3 Å, BN at 2.6 Å", "on_the_relaxed_bare_face": "each element's outermost atom lies at a depth of 0.0 Å for N and 0.2 Å for B", "note": "The lattice lengths are the unstrained crystal's, and the bare levels the strained film's.", "hse06_gap_eV": 5.79, "r2scan_rvv10_gap_without_spin_orbit_coupling_eV": 4.96, "spin_orbit_coupling_included": false, "bare_ionisation_energy_eV": 7.85, "bare_electron_affinity_eV": 2.06}, "fit": "7 cells of BN(110) on 3 of InN(10-10), with [001] along [1-210], in 60.8 Å² and 250 atoms; the film is strained by −1.9% and −3.9% in the plane and +0.4% along its normal", "values": {"valence_offset_eV": -0.73, "conduction_offset_eV": 4.37, "work_of_separation_J_per_m2": 1.23, "shortest_distance_across_A": 1.6, "interface_dipole_eV": 1.22, "alignment": "straddling (type I), with the lower conduction edge in InN and the higher valence edge in InN"}, "standard_errors": {}, "definitions": {"valence_offset_eV": "The film's valence edge less the substrate's.", "conduction_offset_eV": "The film's conduction edge less the substrate's.", "work_of_separation_J_per_m2": "The energy to part the interface into two relaxed slabs, with the film still strained.", "shortest_distance_across_A": "The shortest distance between an atom of the substrate and one of the film.", "interface_dipole_eV": "How far joining raises the film's levels against the substrate's, from where a common vacuum level puts them."}, "search": ["the learned potential PET-MAD, with D3's dispersion, relaxed 32 placings, and has a work of separation of 1.33 J/m² for this one", "InN ends, before relaxing and in one cell of its face, in InN, InN at 1.0 Å", "BN ends, before relaxing and in one cell of its face, in BN, BN at 1.3 Å, BN at 2.6 Å"], "other_endings": [], "bonding": "shortest distance across 1.60 Å (B–N, the film's atom first); contacts within 1.17 times their covalent radii and 0.7 Å of both atoms' shortest: B–N 4.9 per nm² at 1.60–1.67 Å, N–In 3.3 per nm² at 2.35–2.43 Å", "structure": {"cell_A": [[3.54, 0.0, 0.0], [0.0, 17.169, 0.0], [0.0, 0.0, 50.4]], "symbols": "In N In N In N In N In N In N In N In N In N In N In N In N In N In N In N In N In N In N In N In N In N In N In N In N In N In N In N In N In N In N In N In N In N In N In N In N In N In N In N In N In N In N In N In N In N In N In N In N B N B N B N B N B N B N B N B N B N B N B N B N B N B N B N B N B N B N B N B N B N B N B N B N B N B N B N B N B N B N B N B N B N B N B N B N B N B N B N B N B N B N B N B N B N B N B N B N B N B N B N B N B N B N B N B N B N B N B N B N B N B N B N B N B N B N B N B N B N B N B N B N B N B N B N B N B N", "substrate_atoms": 96, "positions_from_the_learned_potential_A": [[1.77, 17.0, 6.99], [1.77, 3.54, 6.7], [3.54, 2.88, 7.63], [3.54, 0.72, 7.71], [3.54, 17.16, 9.81], [3.54, 3.56, 9.75], [1.77, 2.89, 10.76], [1.77, 0.71, 10.77], [1.77, 0.01, 12.82], [1.77, 3.57, 12.82], [0.0, 2.87, 13.84], [0.0, 0.7, 13.84], [3.54, 0.01, 15.89], [3.54, 3.57, 15.89], [1.77, 2.87, 16.91], [1.77, 0.7, 16.91], [1.77, 0.01, 18.95], [1.77, 3.57, 18.95], [0.0, 2.87, 19.97], [0.0, 0.7, 19.97], [3.54, 0.01, 22.02], [3.54, 3.57, 22.02], [1.77, 2.87, 23.04], [1.77, 0.7, 23.04], [1.73, 0.06, 25.1], [1.8, 3.59, 25.08], [0.03, 2.92, 26.08], [3.49, 0.74, 26.17], [3.41, 17.01, 28.15], [0.18, 3.57, 28.15], [2.03, 2.58, 28.98], [1.59, 0.39, 29.28], [1.77, 5.55, 6.99], [1.77, 9.26, 6.7], [3.54, 8.6, 7.63], [3.54, 6.45, 7.71], [3.54, 5.71, 9.81], [3.54, 9.28, 9.75], [1.77, 8.61, 10.76], [1.77, 6.44, 10.77], [1.77, 5.73, 12.82], [1.77, 9.29, 12.82], [0.0, 8.6, 13.84], [0.0, 6.43, 13.84], [3.54, 5.73, 15.89], [3.54, 9.29, 15.89], [1.77, 8.6, 16.91], [1.77, 6.43, 16.91], [1.77, 5.73, 18.95], [1.77, 9.29, 18.95], [0.0, 8.6, 19.97], [0.0, 6.43, 19.97], [3.54, 5.73, 22.02], [3.54, 9.29, 22.02], [1.77, 8.6, 23.04], [1.77, 6.43, 23.04], [1.73, 5.76, 25.14], [1.86, 9.28, 25.05], [0.1, 8.57, 26.03], [3.48, 6.41, 26.25], [3.36, 5.81, 28.41], [0.38, 9.51, 27.93], [2.21, 8.8, 28.89], [1.52, 6.88, 29.27], [1.77, 11.27, 6.99], [1.77, 14.98, 6.7], [3.54, 14.33, 7.63], [3.54, 12.17, 7.71], [3.54, 11.44, 9.81], [3.54, 15.0, 9.75], [1.77, 14.33, 10.76], [1.77, 12.16, 10.77], [1.77, 11.46, 12.82], [1.77, 15.01, 12.82], [0.0, 14.32, 13.84], [0.0, 12.15, 13.84], [3.54, 11.46, 15.89], [3.54, 15.01, 15.89], [1.77, 14.32, 16.91], [1.77, 12.15, 16.91], [1.77, 11.46, 18.95], [1.77, 15.01, 18.95], [0.0, 14.32, 19.97], [0.0, 12.15, 19.97], [3.54, 11.46, 22.02], [3.54, 15.01, 22.02], [1.77, 14.32, 23.04], [1.77, 12.15, 23.04], [1.73, 11.44, 25.09], [1.83, 15.07, 25.04], [0.07, 14.31, 25.96], [3.48, 12.17, 26.1], [3.43, 11.56, 28.2], [0.3, 14.94, 27.98], [2.14, 14.26, 28.98], [1.59, 12.24, 29.28], [0.75, 2.39, 43.46], [0.07, 3.61, 43.7], [2.7, 3.61, 42.43], [1.83, 2.38, 42.41], [0.93, 2.38, 41.09], [0.04, 3.61, 41.11], [2.71, 3.61, 39.83], [1.81, 2.38, 39.83], [0.94, 2.38, 38.55], [0.04, 3.61, 38.55], [2.71, 3.61, 37.27], [1.81, 2.38, 37.27], [0.94, 2.38, 35.99], [0.04, 3.61, 35.99], [2.71, 3.61, 34.71], [1.81, 2.38, 34.71], [0.92, 2.38, 33.49], [0.04, 3.61, 33.46], [2.67, 3.61, 32.22], [1.82, 2.39, 32.2], [0.73, 2.39, 31.2], [0.03, 3.6, 30.93], [0.75, 4.84, 43.46], [0.07, 6.06, 43.7], [2.7, 6.06, 42.43], [1.83, 4.84, 42.41], [0.93, 4.84, 41.09], [0.04, 6.06, 41.11], [2.71, 6.06, 39.83], [1.81, 4.84, 39.83], [0.94, 4.84, 38.55], [0.04, 6.06, 38.55], [2.71, 6.06, 37.27], [1.81, 4.84, 37.27], [0.94, 4.84, 35.99], [0.04, 6.06, 35.99], [2.71, 6.06, 34.71], [1.81, 4.84, 34.71], [0.92, 4.84, 33.48], [0.04, 6.06, 33.44], [2.69, 6.06, 32.14], [1.81, 4.82, 32.18], [0.72, 4.82, 31.17], [0.03, 5.99, 30.92], [0.75, 7.29, 43.46], [0.07, 8.52, 43.7], [2.7, 8.52, 42.43], [1.83, 7.29, 42.41], [0.93, 7.29, 41.09], [0.04, 8.52, 41.11], [2.71, 8.52, 39.83], [1.81, 7.29, 39.83], [0.94, 7.29, 38.55], [0.04, 8.52, 38.55], [2.71, 8.52, 37.27], [1.81, 7.29, 37.27], [0.94, 7.29, 35.99], [0.04, 8.52, 35.99], [2.71, 8.52, 34.71], [1.81, 7.29, 34.71], [0.94, 7.29, 33.4], [0.04, 8.51, 33.41], [2.71, 8.48, 32.1], [1.82, 7.27, 32.09], [0.9, 7.16, 30.69], [0.07, 8.48, 30.81], [0.75, 9.74, 43.46], [0.07, 10.97, 43.7], [2.7, 10.97, 42.43], [1.83, 9.74, 42.41], [0.93, 9.74, 41.09], [0.04, 10.97, 41.11], [2.71, 10.97, 39.83], [1.81, 9.74, 39.83], [0.94, 9.74, 38.55], [0.04, 10.97, 38.55], [2.71, 10.97, 37.27], [1.81, 9.74, 37.27], [0.94, 9.74, 35.99], [0.04, 10.97, 35.99], [2.71, 10.97, 34.71], [1.81, 9.74, 34.71], [0.93, 9.74, 33.44], [0.04, 10.97, 33.42], [2.71, 10.98, 32.08], [1.83, 9.72, 32.12], [0.74, 9.73, 31.09], [0.08, 10.95, 30.85], [0.75, 12.2, 43.46], [0.07, 13.42, 43.7], [2.7, 13.42, 42.43], [1.83, 12.2, 42.41], [0.93, 12.2, 41.09], [0.04, 13.42, 41.11], [2.71, 13.42, 39.83], [1.81, 12.19, 39.83], [0.94, 12.19, 38.55], [0.04, 13.42, 38.55], [2.71, 13.42, 37.27], [1.81, 12.19, 37.27], [0.94, 12.19, 35.99], [0.04, 13.42, 35.99], [2.71, 13.42, 34.71], [1.81, 12.19, 34.71], [0.95, 12.2, 33.39], [0.05, 13.42, 33.42], [2.71, 13.42, 32.11], [1.83, 12.2, 32.09], [0.92, 12.2, 30.7], [0.06, 13.47, 30.86], [0.75, 14.65, 43.46], [0.07, 15.88, 43.7], [2.7, 15.87, 42.43], [1.83, 14.65, 42.41], [0.93, 14.65, 41.09], [0.04, 15.87, 41.11], [2.71, 15.87, 39.83], [1.81, 14.65, 39.83], [0.94, 14.65, 38.55], [0.04, 15.87, 38.55], [2.71, 15.87, 37.27], [1.81, 14.65, 37.27], [0.94, 14.65, 35.99], [0.04, 15.87, 35.99], [2.71, 15.87, 34.71], [1.81, 14.65, 34.71], [0.94, 14.65, 33.45], [0.04, 15.88, 33.42], [2.72, 15.92, 32.09], [1.84, 14.67, 32.14], [0.74, 14.7, 31.12], [0.09, 15.92, 30.82], [0.75, 17.1, 43.46], [0.07, 1.16, 43.7], [2.7, 1.16, 42.43], [1.83, 17.1, 42.41], [0.93, 17.1, 41.09], [0.04, 1.16, 41.11], [2.71, 1.16, 39.83], [1.81, 17.1, 39.83], [0.94, 17.1, 38.55], [0.04, 1.16, 38.55], [2.71, 1.16, 37.27], [1.81, 17.1, 37.27], [0.94, 17.1, 35.99], [0.04, 1.16, 35.99], [2.71, 1.16, 34.71], [1.81, 17.1, 34.71], [0.94, 17.1, 33.41], [0.04, 1.16, 33.45], [2.7, 1.15, 32.16], [1.82, 17.12, 32.1], [0.92, 0.04, 30.72], [0.04, 1.22, 30.94]], "relaxed_positions_A": [[1.77, 17.0, 6.99], [1.77, 3.54, 6.7], [3.54, 2.88, 7.63], [3.54, 0.72, 7.71], [3.54, 17.16, 9.81], [3.54, 3.56, 9.75], [1.77, 2.89, 10.76], [1.77, 0.71, 10.77], [1.77, 0.01, 12.82], [1.77, 3.57, 12.82], [0.0, 2.87, 13.84], [0.0, 0.7, 13.84], [3.54, 0.01, 15.89], [3.54, 3.57, 15.89], [1.77, 2.87, 16.91], [1.77, 0.7, 16.91], [1.77, 0.01, 18.95], [1.77, 3.57, 18.95], [0.0, 2.87, 19.97], [0.0, 0.7, 19.97], [3.54, 0.01, 22.02], [3.54, 3.57, 22.02], [1.77, 2.87, 23.04], [1.77, 0.7, 23.04], [1.72, 0.05, 25.1], [1.82, 3.59, 25.07], [0.05, 2.93, 26.09], [3.48, 0.75, 26.17], [3.38, 17.02, 28.16], [0.23, 3.59, 28.15], [2.09, 2.58, 29.01], [1.56, 0.44, 29.28], [1.77, 5.55, 6.99], [1.77, 9.26, 6.7], [3.54, 8.6, 7.63], [3.54, 6.45, 7.71], [3.54, 5.71, 9.81], [3.54, 9.28, 9.75], [1.77, 8.61, 10.76], [1.77, 6.44, 10.77], [1.77, 5.73, 12.82], [1.77, 9.29, 12.82], [0.0, 8.6, 13.84], [0.0, 6.43, 13.84], [3.54, 5.73, 15.89], [3.54, 9.29, 15.89], [1.77, 8.6, 16.91], [1.77, 6.43, 16.91], [1.77, 5.73, 18.95], [1.77, 9.29, 18.95], [0.0, 8.6, 19.97], [0.0, 6.43, 19.97], [3.54, 5.73, 22.02], [3.54, 9.29, 22.02], [1.77, 8.6, 23.04], [1.77, 6.43, 23.04], [1.73, 5.77, 25.14], [1.86, 9.28, 25.05], [0.1, 8.58, 26.04], [3.48, 6.41, 26.25], [3.33, 5.82, 28.42], [0.39, 9.51, 27.94], [2.21, 8.8, 28.92], [1.48, 6.88, 29.28], [1.77, 11.27, 6.99], [1.77, 14.98, 6.7], [3.54, 14.33, 7.63], [3.54, 12.17, 7.71], [3.54, 11.44, 9.81], [3.54, 15.0, 9.75], [1.77, 14.33, 10.76], [1.77, 12.16, 10.77], [1.77, 11.46, 12.82], [1.77, 15.01, 12.82], [0.0, 14.32, 13.84], [0.0, 12.15, 13.84], [3.54, 11.46, 15.89], [3.54, 15.01, 15.89], [1.77, 14.32, 16.91], [1.77, 12.15, 16.91], [1.77, 11.46, 18.95], [1.77, 15.01, 18.95], [0.0, 14.32, 19.97], [0.0, 12.15, 19.97], [3.54, 11.46, 22.02], [3.54, 15.01, 22.02], [1.77, 14.32, 23.04], [1.77, 12.15, 23.04], [1.72, 11.44, 25.1], [1.85, 15.07, 25.04], [0.08, 14.3, 25.98], [3.47, 12.16, 26.11], [3.39, 11.56, 28.22], [0.35, 14.96, 27.99], [2.19, 14.26, 29.03], [1.54, 12.26, 29.28], [0.7, 2.4, 43.5], [0.03, 3.63, 43.74], [2.66, 3.63, 42.47], [1.78, 2.4, 42.45], [0.89, 2.4, 41.13], [-0.0, 3.63, 41.15], [2.66, 3.63, 39.87], [1.77, 2.4, 39.87], [0.89, 2.4, 38.59], [-0.0, 3.63, 38.59], [2.66, 3.63, 37.31], [1.77, 2.4, 37.31], [0.89, 2.4, 36.03], [-0.0, 3.63, 36.03], [2.66, 3.63, 34.74], [1.77, 2.4, 34.74], [0.87, 2.39, 33.52], [-0.01, 3.63, 33.49], [2.62, 3.62, 32.23], [1.77, 2.4, 32.23], [0.68, 2.4, 31.24], [-0.01, 3.61, 30.95], [0.7, 4.85, 43.5], [0.03, 6.08, 43.74], [2.66, 6.08, 42.47], [1.78, 4.85, 42.45], [0.89, 4.85, 41.13], [-0.0, 6.08, 41.15], [2.66, 6.08, 39.87], [1.77, 4.85, 39.87], [0.89, 4.85, 38.59], [-0.0, 6.08, 38.59], [2.66, 6.08, 37.31], [1.77, 4.85, 37.31], [0.89, 4.85, 36.03], [-0.0, 6.08, 36.03], [2.66, 6.08, 34.74], [1.77, 4.85, 34.74], [0.87, 4.86, 33.51], [-0.01, 6.08, 33.47], [2.64, 6.08, 32.15], [1.76, 4.84, 32.21], [0.69, 4.83, 31.19], [-0.01, 6.0, 30.94], [0.7, 7.31, 43.5], [0.03, 8.53, 43.74], [2.66, 8.53, 42.47], [1.78, 7.31, 42.45], [0.89, 7.31, 41.13], [-0.0, 8.53, 41.15], [2.66, 8.53, 39.87], [1.77, 7.31, 39.87], [0.89, 7.31, 38.59], [-0.0, 8.53, 38.59], [2.66, 8.53, 37.31], [1.77, 7.31, 37.31], [0.89, 7.31, 36.03], [-0.0, 8.53, 36.03], [2.66, 8.53, 34.74], [1.77, 7.31, 34.74], [0.89, 7.3, 33.43], [-0.0, 8.52, 33.44], [2.65, 8.49, 32.13], [1.77, 7.28, 32.12], [0.86, 7.18, 30.74], [0.02, 8.5, 30.82], [0.7, 9.76, 43.5], [0.03, 10.99, 43.74], [2.66, 10.99, 42.47], [1.78, 9.76, 42.45], [0.89, 9.76, 41.13], [-0.0, 10.99, 41.15], [2.66, 10.98, 39.87], [1.77, 9.76, 39.87], [0.89, 9.76, 38.59], [-0.0, 10.98, 38.59], [2.66, 10.98, 37.31], [1.77, 9.76, 37.31], [0.89, 9.76, 36.03], [-0.0, 10.98, 36.03], [2.66, 10.98, 34.74], [1.77, 9.76, 34.74], [0.88, 9.76, 33.47], [-0.0, 10.98, 33.45], [2.66, 10.99, 32.11], [1.78, 9.74, 32.15], [0.69, 9.75, 31.12], [0.03, 10.96, 30.85], [0.7, 12.21, 43.5], [0.03, 13.44, 43.74], [2.66, 13.44, 42.47], [1.78, 12.21, 42.45], [0.89, 12.21, 41.13], [-0.0, 13.44, 41.15], [2.66, 13.44, 39.87], [1.77, 12.21, 39.87], [0.89, 12.21, 38.59], [-0.0, 13.44, 38.59], [2.66, 13.44, 37.31], [1.77, 12.21, 37.31], [0.89, 12.21, 36.03], [-0.0, 13.44, 36.03], [2.66, 13.44, 34.74], [1.77, 12.21, 34.74], [0.9, 12.21, 33.42], [0.0, 13.44, 33.45], [2.66, 13.43, 32.14], [1.79, 12.22, 32.11], [0.89, 12.2, 30.74], [0.02, 13.49, 30.88], [0.7, 14.67, 43.5], [0.03, 15.89, 43.74], [2.66, 15.89, 42.47], [1.78, 14.66, 42.45], [0.89, 14.66, 41.13], [-0.0, 15.89, 41.15], [2.66, 15.89, 39.87], [1.77, 14.66, 39.87], [0.89, 14.66, 38.59], [-0.0, 15.89, 38.59], [2.66, 15.89, 37.31], [1.77, 14.66, 37.31], [0.89, 14.66, 36.03], [-0.0, 15.89, 36.03], [2.66, 15.89, 34.74], [1.77, 14.66, 34.74], [0.88, 14.67, 33.48], [-0.0, 15.9, 33.45], [2.67, 15.93, 32.12], [1.79, 14.69, 32.17], [0.69, 14.71, 31.16], [0.05, 15.93, 30.82], [0.7, 17.12, 43.5], [0.03, 1.18, 43.74], [2.66, 1.17, 42.47], [1.78, 17.12, 42.45], [0.89, 17.12, 41.13], [-0.0, 1.17, 41.15], [2.66, 1.17, 39.87], [1.77, 17.12, 39.87], [0.89, 17.12, 38.59], [-0.0, 1.17, 38.59], [2.66, 1.17, 37.31], [1.77, 17.12, 37.31], [0.89, 17.12, 36.03], [-0.0, 1.17, 36.03], [2.66, 1.17, 34.74], [1.77, 17.12, 34.74], [0.89, 17.11, 33.44], [-0.01, 1.17, 33.48], [2.65, 1.16, 32.18], [1.78, 17.14, 32.13], [0.88, 0.06, 30.76], [-0.01, 1.23, 30.96]], "largest_force_eV_per_A": 0.158}, "notes_on_the_results": {"warnings": ["r²SCAN all but closes InN's gap, so its edges are less sure."]}, "run_times": ["structure search with the learned potential PET-MAD and D3 (250 atoms): 795 s on 16 vCPUs (AMD EPYC).", "r²SCAN+rVV10 potentials and edges of a bulk crystal in our DFT code, 2 runs (2 to 4 atoms): 4 to 5 s each on 16 vCPUs (AMD EPYC).", "HSE06 band edges of a bulk crystal in our DFT code, 2 runs (2 to 4 atoms): 6 s each on 16 vCPUs (AMD EPYC).", "r²SCAN+rVV10 relaxation of a slab in our DFT code, 3 runs (96 to 250 atoms): 291 to 2,529 s each on 16 vCPUs (AMD EPYC, Intel Xeon).", "r²SCAN+rVV10 single point of a slab in our DFT code, 3 runs (96 to 250 atoms): 65 to 254 s each on 16 vCPUs (Intel Xeon)."]}